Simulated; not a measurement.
{"material": "Cmcm YBO₃(100) on Pm-3m Sr₃BiN(110)", "family": "junctions of semiconductors and insulators", "design": {"substrate": "Sr3BiN", "film": "YBO3", "fit": 1}, "method": "One abrupt interface between two stoichiometric slabs in vacuum, at 0 K, with the film strained to the substrate. Indices are on the axes of each space group's standard setting. Each crystal was relaxed beforehand in r²SCAN+rVV10 in VASP. The learned potential PET-MAD ranked its faces and endings, and with D3 chose the arrangement, and but for magnetic metals and some other magnets set the film's thinning and inner displacements and each slab's far face, which DFT holds as they are. r²SCAN+rVV10 in our DFT code (PAW, 480 eV, dipole correction) relaxed up to 6 Å on each side of the interface, and the same atoms of each slab alone, for up to three pairs of endings. The values are those of the pair with the highest work of separation less the cost of its two cuts, which is the potential's less what the bare slabs gain in DFT. Band edges are those of the unstrained bulk crystals in HSE06, plus any spin–orbit shift, lined up by the atoms' potentials in each slab's middle, and followed to the interface along any field there. The spin–orbit shifts of Sr₃BiN are HSE06's own, on that build. They're how far the whole zone's edges move, against the mean potential, when the coupling is turned on. The spin–orbit shifts of YBO₃ are from r²SCAN in VASP.", "check_against_measurements": {"summary": "The valence offsets were compared with published measurements on 103 pairs, whatever face was measured, and the conduction offsets on 40, many of them derived from measured gaps. They were 0.91 and 0.93 eV off (root mean square). Half of the valence offsets were within 0.38 eV, but 19 missed by over 1 eV, and the worst by 3.9 eV. Sorted afterwards, those with a face that is said to be made neutral by a partly filled plane, or with a warning of a field, did no better than predicting no change, and those with a gap of over 6 eV were about 1.2 eV off. The work and the dipole are unchecked. About a fifth of the library was added after this comparison: most of its magnets, ordered alloys and semimetals, every crystal of over 24 atoms, and those with Pr, Nd or a noble gas.", "properties": {"valence offset": {"bar": "missed, with a mean error in a change of 0.92 eV, against a bar of 0.35 and 1.76 for predicting no change", "least_change_taken_as_resolved": "0.95 eV"}, "conduction offset": {"bar": "missed, with a mean error in a change of 0.70 eV, against a bar of 0.35 and 1.42 for predicting no change", "least_change_taken_as_resolved": "0.95 eV"}}}, "known_limit": "Our DFT code often warns that a k-mesh, which is shifted off Γ, lacks the crystal's symmetry. For 107 bulk crystals with that warning, the HSE06 gaps were within 0.1 eV of VASP's. Its effect on the slabs is untested.", "warnings": ["Only those faces of YBO₃ that have small cells were tried, so it may have one of lower energy.", "Nothing tests how far the two crystals would react in time, or whether this interface could be grown. Other faces, endings or oxygen contents can give very different values."], "caution": "Some of these results are doubtful; see the notes after them.", "substrate": {"formula": "Sr3BiN", "space_group": "Pm-3m", "lattice_lengths_A": [5.209, 5.209, 5.209], "face": "(110)", "cells_in_the_ending": 1, "outer_planes_before_relaxing": "Sr, SrBiN at 1.8 Å (the cut goes through a plane of Sr₂, and leaves it partly filled, with Sr)", "on_the_relaxed_bare_face": "each element's outermost atom lies at a depth of 0.0 Å for Sr, 1.4 Å for N and 1.5 Å for Bi", "hse06_gap_eV": 0.58, "r2scan_rvv10_gap_without_spin_orbit_coupling_eV": 0.55, "spin_orbit_coupling_included": true, "bare_ionisation_energy_eV": 1.76, "bare_electron_affinity_eV": 1.19}, "film": {"formula": "YBO3", "space_group": "Cmcm", "lattice_lengths_A": [11.308, 6.519, 8.816], "face": "(100)", "cells_in_the_ending": 1, "outer_planes_before_relaxing": "Y₂O₄, B₂O₂ at 0.7 Å, Y₂B₂O₆ at 2.0 Å", "on_the_relaxed_bare_face": "each element's outermost atom lies at a depth of 0.0 Å for O, 0.3 Å for Y and 0.6 Å for B", "note": "The lattice lengths are the unstrained crystal's, and the bare levels the strained film's.", "hse06_gap_eV": 7.12, "r2scan_rvv10_gap_without_spin_orbit_coupling_eV": 5.88, "spin_orbit_coupling_included": true, "bare_ionisation_energy_eV": 7.05, "bare_electron_affinity_eV": -0.07}, "fit": "2 cells of YBO₃(100) on 3 of Sr₃BiN(110), with [001] along [1-11], in 115.1 Å² and 330 atoms; the film is strained by +2.3% and −2.1% in the plane and −0.3% along its normal", "values": {"valence_offset_eV": -4.22, "conduction_offset_eV": 2.32, "work_of_separation_J_per_m2": 1.38, "shortest_distance_across_A": 2.12, "interface_dipole_eV": 1.06, "alignment": "straddling (type I), with the lower conduction edge in Sr₃BiN and the higher valence edge in Sr₃BiN"}, "standard_errors": {}, "definitions": {"valence_offset_eV": "The film's valence edge less the substrate's.", "conduction_offset_eV": "The film's conduction edge less the substrate's.", "work_of_separation_J_per_m2": "The energy to part the interface into two relaxed slabs, with the film still strained.", "shortest_distance_across_A": "The shortest distance between an atom of the substrate and one of the film.", "interface_dipole_eV": "How far joining raises the film's levels against the substrate's, from where a common vacuum level puts them."}, "search": ["the learned potential PET-MAD, with D3's dispersion, relaxed 32 placings, and has a work of separation of 1.46 J/m² for this one", "Sr₃BiN ends, before relaxing and in one cell of its face, in Sr, SrBiN at 1.8 Å (the cut goes through a plane of Sr₂, and leaves it partly filled, with Sr)", "YBO₃ ends, before relaxing and in one cell of its face, in Y₂O₄, B₂O₂ at 0.7 Å, Y₂B₂O₆ at 2.0 Å"], "other_endings": [], "bonding": "shortest distance across 2.12 Å (Y–N, the film's atom first); contacts within 1.17 times their covalent radii and 0.7 Å of both atoms' shortest: Y–N 1.7 per nm² at 2.12–2.18 Å, O–Sr 11.3 per nm² at 2.31–3.02 Å, B–Sr 2.6 per nm² at 2.95–2.98 Å, Y–Bi 1.7 per nm² at 3.53–3.55 Å", "structure": {"cell_A": [[5.209, 7.367, 0.0], [-10.418, 7.367, 0.0], [0.0, 0.0, 57.6]], "symbols": "Sr Sr Bi N Sr Sr Sr Bi N Sr Sr Sr Bi N Sr Sr Sr Bi N Sr Sr Sr Bi N Sr Sr Sr Bi N Sr Sr Sr Bi N Sr Sr Sr Bi N Sr Sr Sr Bi N Sr Sr Sr Bi N Sr Sr Sr Bi N Sr Sr Sr Bi N Sr Sr Sr Bi N Sr Sr Sr Bi N Sr Sr Sr Bi N Sr Sr Sr Bi N Sr Sr Sr Bi N Sr Sr Sr Bi N Sr O O O O Y Y B B O O Y Y B B O O O O O O O O B B Y Y O O O O O O O O Y Y B B O O Y Y B B O O O O O O O O B B Y Y O O O O O O O O Y Y B B O O Y Y B B O O O O O O O O B B Y Y O O O O O O O O Y Y B B O O Y Y B B O O O O O O O O B B Y Y O O O O O O O O Y Y B B O O Y Y B B O O O O O O O O B B Y Y O O O O O O O O Y Y B B O O Y Y B B O O O O O O O O B B Y Y O O O O O O O O Y Y B B O O Y Y B B O O O O O O O O B B Y Y O O O O O O O O Y Y B B O O Y Y B B O O O O O O O O B B Y Y O O O O", "substrate_atoms": 90, "positions_from_the_learned_potential_A": [[-2.6, 9.46, 7.08], [-5.21, 7.15, 8.41], [-5.21, 10.94, 8.61], [-2.61, 7.58, 8.48], [-2.6, 12.76, 10.14], [-2.6, 9.08, 10.49], [-5.21, 11.05, 12.17], [-5.21, 7.37, 12.17], [-2.6, 11.05, 12.17], [-2.6, 9.21, 14.01], [-2.6, 12.89, 14.01], [-5.21, 7.37, 15.85], [-5.21, 11.05, 15.85], [-2.6, 7.37, 15.85], [-2.6, 12.89, 17.7], [-2.6, 9.21, 17.7], [-5.21, 11.05, 19.54], [-5.21, 7.37, 19.54], [-2.6, 11.05, 19.54], [-2.6, 9.21, 21.38], [-2.6, 12.89, 21.38], [-5.23, 7.43, 23.22], [-5.15, 11.07, 23.12], [-2.6, 7.33, 23.28], [-7.67, 5.69, 25.31], [-2.52, 9.1, 25.15], [-5.09, 11.22, 26.87], [-5.27, 7.75, 26.71], [-2.6, 11.57, 27.42], [-8.07, 9.21, 28.47], [-7.81, 9.46, 7.08], [-5.21, 14.51, 8.41], [0.0, 3.57, 8.61], [-7.82, 7.58, 8.48], [2.61, 5.4, 10.14], [-7.81, 9.08, 10.49], [-0.0, 3.68, 12.17], [0.0, 0.0, 12.17], [2.6, 3.68, 12.17], [-7.81, 9.21, 14.01], [2.6, 5.53, 14.01], [0.0, 0.0, 15.85], [-0.0, 3.68, 15.85], [-7.81, 7.37, 15.85], [2.6, 5.53, 17.7], [-7.81, 9.21, 17.7], [-0.0, 3.68, 19.54], [0.0, 0.0, 19.54], [2.6, 3.68, 19.54], [-7.81, 9.21, 21.38], [2.6, 5.53, 21.38], [-5.2, 14.72, 23.15], [-0.06, 3.67, 23.1], [-7.78, 7.38, 23.12], [2.59, 5.43, 24.9], [-7.83, 9.28, 24.92], [-0.07, 3.48, 27.04], [-0.02, 0.04, 26.46], [-7.79, 11.05, 26.75], [2.96, 5.55, 28.38], [-2.6, 2.09, 7.08], [0.0, 7.15, 8.41], [0.0, 10.94, 8.61], [2.6, 7.58, 8.48], [-2.6, 5.4, 10.14], [2.61, 9.08, 10.49], [0.0, 11.05, 12.17], [-0.0, 7.37, 12.17], [-2.6, 3.68, 12.17], [2.6, 9.21, 14.01], [-2.6, 5.53, 14.01], [-0.0, 7.37, 15.85], [0.0, 11.05, 15.85], [2.6, 7.37, 15.85], [-2.6, 5.53, 17.7], [2.6, 9.21, 17.7], [0.0, 11.05, 19.54], [-0.0, 7.37, 19.54], [-2.6, 3.68, 19.54], [2.6, 9.21, 21.38], [-2.6, 5.53, 21.38], [0.02, 7.34, 23.2], [-0.02, 11.02, 23.33], [2.56, 7.37, 23.14], [-2.65, 5.43, 24.9], [2.47, 9.03, 25.3], [-0.15, 10.85, 27.58], [0.05, 6.97, 26.72], [-2.67, 3.46, 27.54], [-2.89, 6.01, 28.28], [-8.17, 7.05, 50.52], [-6.68, 9.16, 50.51], [-2.18, 11.5, 50.52], [-3.67, 9.39, 50.52], [-2.57, 7.44, 50.21], [-5.18, 3.75, 50.21], [-2.71, 10.3, 49.96], [-7.64, 8.26, 49.96], [-1.44, 9.4, 49.81], [-8.91, 9.16, 49.81], [-5.18, 9.28, 48.72], [-7.78, 5.59, 48.72], [-4.29, 5.89, 48.51], [-6.06, 12.66, 48.5], [-7.1, 7.87, 48.58], [-3.26, 10.68, 48.58], [-4.09, 7.34, 48.51], [-6.26, 11.22, 48.5], [-4.76, 13.33, 48.51], [-5.6, 5.22, 48.51], [-8.81, 9.08, 47.32], [-1.55, 9.47, 47.32], [-7.57, 8.21, 47.2], [-2.78, 10.35, 47.2], [-2.57, 7.44, 46.59], [-5.18, 3.75, 46.59], [-2.33, 11.57, 46.57], [-3.78, 9.52, 46.57], [-8.02, 6.99, 46.57], [-6.57, 9.04, 46.57], [-5.42, 5.14, 44.88], [-3.97, 7.21, 44.89], [-4.94, 13.42, 44.88], [-6.38, 11.35, 44.89], [-5.18, 9.28, 44.82], [-7.78, 5.59, 44.82], [-5.37, 12.18, 44.27], [-4.99, 6.38, 44.27], [-4.16, 11.32, 44.15], [-6.2, 7.24, 44.14], [-2.57, 7.44, 42.91], [-5.18, 3.75, 42.91], [-6.87, 7.72, 42.91], [-3.48, 10.84, 42.91], [-4.47, 6.01, 42.91], [-5.88, 12.54, 42.91], [-6.69, 9.17, 42.91], [-3.66, 9.39, 42.91], [-2.17, 11.49, 42.91], [-8.18, 7.06, 42.9], [-6.2, 7.24, 41.67], [-4.16, 11.32, 41.67], [-4.99, 6.38, 41.54], [-5.37, 12.18, 41.54], [-5.18, 9.28, 40.99], [-7.78, 5.59, 40.99], [-4.94, 13.42, 40.93], [-6.38, 11.35, 40.92], [-5.42, 5.14, 40.93], [-3.97, 7.21, 40.93], [-8.02, 6.98, 39.25], [-6.58, 9.05, 39.25], [-2.33, 11.58, 39.25], [-3.78, 9.5, 39.25], [-2.57, 7.44, 39.18], [-5.18, 3.75, 39.18], [-2.76, 10.34, 38.63], [-7.59, 8.22, 38.63], [-1.55, 9.48, 38.51], [-8.8, 9.08, 38.51], [-5.18, 9.28, 37.27], [-7.78, 5.59, 37.27], [-4.27, 5.87, 37.27], [-6.09, 12.68, 37.27], [-7.08, 7.86, 37.27], [-3.28, 10.7, 37.27], [-4.09, 7.33, 37.27], [-6.27, 11.23, 37.27], [-4.78, 13.33, 37.27], [-5.58, 5.22, 37.27], [-8.8, 9.08, 36.03], [-1.55, 9.48, 36.03], [-7.59, 8.22, 35.91], [-2.76, 10.34, 35.91], [-2.57, 7.44, 35.35], [-5.18, 3.75, 35.36], [-2.33, 11.58, 35.29], [-3.78, 9.5, 35.29], [-8.02, 6.98, 35.29], [-6.57, 9.05, 35.29], [-5.48, 5.16, 33.65], [-3.98, 7.19, 33.6], [-4.99, 13.43, 33.53], [-6.4, 11.34, 33.56], [-5.17, 9.27, 33.6], [-7.79, 5.62, 33.55], [-5.37, 12.18, 32.95], [-5.03, 6.36, 33.0], [-4.14, 11.34, 32.86], [-6.21, 7.27, 32.83], [-2.56, 7.45, 31.74], [-5.19, 3.73, 31.59], [-6.93, 7.67, 31.59], [-3.42, 10.85, 31.67], [-4.56, 5.93, 31.66], [-5.88, 12.45, 31.54], [-6.68, 9.15, 31.49], [-3.62, 9.39, 31.71], [-2.14, 11.49, 31.61], [-8.24, 7.15, 31.66], [-6.3, 7.16, 30.32], [-4.08, 11.21, 30.38], [-5.04, 6.33, 30.3], [-5.3, 12.06, 30.22], [-5.01, 9.16, 29.95], [-2.58, 12.62, 29.3], [-4.94, 13.25, 29.54], [-6.27, 11.13, 29.54], [-5.29, 5.14, 29.54], [-3.97, 7.25, 29.9], [-2.96, 3.37, 50.52], [-1.47, 5.48, 50.51], [3.03, 7.82, 50.52], [1.54, 5.71, 50.52], [2.64, 3.75, 50.21], [0.03, 0.07, 50.21], [2.49, 6.62, 49.96], [-2.43, 4.57, 49.96], [3.77, 5.71, 49.81], [-3.71, 5.47, 49.81], [0.03, 5.6, 48.72], [-2.57, 1.91, 48.72], [0.91, 2.21, 48.51], [-0.85, 8.98, 48.5], [-1.89, 4.19, 48.58], [1.95, 7.0, 48.58], [1.12, 3.66, 48.51], [-1.05, 7.53, 48.5], [0.45, 9.65, 48.51], [-0.39, 1.54, 48.51], [-3.6, 5.4, 47.32], [3.66, 5.79, 47.32], [-2.36, 4.53, 47.2], [2.43, 6.66, 47.2], [2.64, 3.75, 46.59], [0.03, 0.07, 46.59], [2.87, 7.88, 46.57], [1.43, 5.83, 46.57], [-2.81, 3.3, 46.57], [-1.36, 5.36, 46.57], [-0.21, 1.45, 44.88], [1.24, 3.52, 44.89], [0.27, 9.73, 44.88], [-1.17, 7.66, 44.89], [0.03, 5.6, 44.82], [-2.57, 1.91, 44.82], [-0.16, 8.49, 44.27], [0.22, 2.69, 44.27], [1.05, 7.64, 44.15], [-0.99, 3.55, 44.14], [2.64, 3.75, 42.91], [0.03, 0.07, 42.91], [-1.66, 4.03, 42.91], [1.73, 7.16, 42.91], [0.74, 2.33, 42.91], [-0.68, 8.85, 42.91], [-1.48, 5.49, 42.91], [1.55, 5.7, 42.91], [3.04, 7.81, 42.91], [-2.97, 3.38, 42.9], [-0.99, 3.55, 41.67], [1.05, 7.64, 41.67], [0.22, 2.69, 41.54], [-0.16, 8.49, 41.54], [0.03, 5.59, 40.99], [-2.57, 1.91, 40.99], [0.27, 9.73, 40.93], [-1.17, 7.66, 40.92], [-0.21, 1.45, 40.93], [1.24, 3.52, 40.93], [-2.82, 3.3, 39.25], [-1.37, 5.37, 39.25], [2.88, 7.89, 39.25], [1.43, 5.82, 39.25], [2.64, 3.75, 39.18], [0.03, 0.07, 39.18], [2.44, 6.65, 38.63], [-2.38, 4.54, 38.63], [3.66, 5.79, 38.51], [-3.59, 5.39, 38.51], [0.03, 5.6, 37.27], [-2.57, 1.91, 37.27], [0.94, 2.19, 37.27], [-0.88, 9.0, 37.27], [-1.87, 4.17, 37.27], [1.93, 7.01, 37.27], [1.12, 3.64, 37.27], [-1.06, 7.54, 37.27], [0.43, 9.65, 37.27], [-0.37, 1.54, 37.27], [-3.59, 5.39, 36.03], [3.66, 5.8, 36.03], [-2.38, 4.54, 35.91], [2.44, 6.65, 35.91], [2.64, 3.75, 35.35], [0.03, 0.07, 35.36], [2.88, 7.89, 35.29], [1.43, 5.82, 35.29], [-2.81, 3.3, 35.29], [-1.37, 5.37, 35.29], [-0.17, 1.46, 33.54], [1.25, 3.53, 33.55], [0.33, 9.73, 33.59], [-1.13, 7.67, 33.64], [0.03, 5.6, 33.62], [-2.55, 1.89, 33.55], [-0.12, 8.49, 32.99], [0.22, 2.69, 32.94], [1.09, 7.61, 32.83], [-1.0, 3.54, 32.83], [-7.77, 11.1, 31.7], [-10.38, 7.42, 31.47], [-1.71, 4.04, 31.64], [1.81, 7.23, 31.59], [0.72, 2.4, 31.53], [-0.65, 8.84, 31.65], [-1.51, 5.5, 31.69], [1.64, 5.74, 31.55], [3.1, 7.84, 31.61], [-2.99, 3.41, 31.55], [-1.03, 3.69, 30.34], [1.14, 7.69, 30.32], [0.19, 2.83, 30.21], [-0.19, 8.49, 30.26], [0.02, 5.73, 30.03], [-2.61, 2.23, 29.42], [0.19, 9.71, 29.63], [-1.21, 7.57, 29.79], [-0.16, 1.68, 29.46], [1.19, 3.75, 29.58]], "relaxed_positions_A": [[-2.6, 9.46, 7.08], [-5.21, 7.15, 8.41], [-5.21, 10.94, 8.61], [-2.61, 7.58, 8.48], [-2.6, 12.76, 10.14], [-2.6, 9.08, 10.49], [-5.21, 11.05, 12.17], [-5.21, 7.37, 12.17], [-2.6, 11.05, 12.17], [-2.6, 9.21, 14.01], [-2.6, 12.89, 14.01], [-5.21, 7.37, 15.85], [-5.21, 11.05, 15.85], [-2.6, 7.37, 15.85], [-2.6, 12.89, 17.7], [-2.6, 9.21, 17.7], [-5.21, 11.05, 19.54], [-5.21, 7.37, 19.54], [-2.6, 11.05, 19.54], [-2.6, 9.21, 21.38], [-2.6, 12.89, 21.38], [-5.23, 7.44, 23.19], [-5.15, 11.05, 23.17], [-2.61, 7.35, 23.31], [-7.68, 5.69, 25.27], [-2.54, 9.11, 25.12], [-5.1, 11.2, 26.84], [-5.29, 7.76, 26.72], [-2.61, 11.57, 27.44], [-8.09, 9.24, 28.45], [-7.81, 9.46, 7.08], [-5.21, 14.51, 8.41], [0.0, 3.57, 8.61], [-7.82, 7.58, 8.48], [2.61, 5.4, 10.14], [-7.81, 9.08, 10.49], [0.0, 3.68, 12.17], [0.0, 0.0, 12.17], [2.6, 3.68, 12.17], [-7.81, 9.21, 14.01], [2.6, 5.53, 14.01], [0.0, 0.0, 15.85], [0.0, 3.68, 15.85], [-7.81, 7.37, 15.85], [2.6, 5.53, 17.7], [-7.81, 9.21, 17.7], [0.0, 3.68, 19.54], [0.0, 0.0, 19.54], [2.6, 3.68, 19.54], [-7.81, 9.21, 21.38], [2.6, 5.53, 21.38], [-5.2, 14.72, 23.16], [-0.07, 3.67, 23.17], [-7.77, 7.38, 23.17], [2.59, 5.44, 24.9], [-7.83, 9.28, 24.92], [-0.07, 3.53, 26.93], [-0.01, 0.03, 26.5], [-7.81, 11.06, 26.78], [2.96, 5.54, 28.39], [-2.6, 2.09, 7.08], [0.0, 7.15, 8.41], [0.0, 10.94, 8.61], [2.6, 7.58, 8.48], [-2.6, 5.4, 10.14], [2.61, 9.08, 10.49], [0.0, 11.05, 12.17], [0.0, 7.37, 12.17], [-2.6, 3.68, 12.17], [2.6, 9.21, 14.01], [-2.6, 5.53, 14.01], [0.0, 7.37, 15.85], [0.0, 11.05, 15.85], [2.6, 7.37, 15.85], [-2.6, 5.53, 17.7], [2.6, 9.21, 17.7], [0.0, 11.05, 19.54], [0.0, 7.37, 19.54], [-2.6, 3.68, 19.54], [2.6, 9.21, 21.38], [-2.6, 5.53, 21.38], [0.02, 7.33, 23.18], [-0.02, 11.02, 23.33], [2.56, 7.38, 23.2], [-2.65, 5.46, 24.88], [2.49, 9.02, 25.23], [-0.17, 10.81, 27.59], [0.04, 6.99, 26.72], [-2.65, 3.5, 27.61], [-2.91, 6.02, 28.28], [-8.17, 7.04, 50.53], [-6.68, 9.15, 50.53], [-2.17, 11.49, 50.53], [-3.67, 9.38, 50.53], [-2.56, 7.43, 50.22], [-5.17, 3.74, 50.22], [-2.71, 10.29, 49.97], [-7.63, 8.25, 49.97], [-1.43, 9.39, 49.83], [-8.91, 9.15, 49.83], [-5.17, 9.27, 48.74], [-7.78, 5.58, 48.74], [-4.29, 5.88, 48.52], [-6.05, 12.65, 48.52], [-7.09, 7.86, 48.6], [-3.25, 10.67, 48.6], [-4.09, 7.33, 48.52], [-6.25, 11.21, 48.52], [-4.75, 13.32, 48.52], [-5.59, 5.21, 48.52], [-8.8, 9.07, 47.33], [-1.54, 9.46, 47.33], [-7.57, 8.2, 47.21], [-2.78, 10.34, 47.21], [-2.57, 7.43, 46.6], [-5.17, 3.74, 46.6], [-2.33, 11.56, 46.59], [-3.78, 9.51, 46.59], [-8.01, 6.98, 46.59], [-6.57, 9.03, 46.59], [-5.41, 5.13, 44.9], [-3.97, 7.2, 44.9], [-4.93, 13.41, 44.9], [-6.38, 11.34, 44.9], [-5.17, 9.27, 44.84], [-7.77, 5.58, 44.84], [-5.36, 12.17, 44.29], [-4.98, 6.37, 44.28], [-4.15, 11.31, 44.16], [-6.19, 7.23, 44.16], [-2.57, 7.43, 42.92], [-5.17, 3.74, 42.92], [-6.87, 7.71, 42.92], [-3.48, 10.83, 42.92], [-4.47, 6.0, 42.92], [-5.88, 12.53, 42.92], [-6.69, 9.16, 42.92], [-3.66, 9.38, 42.92], [-2.17, 11.48, 42.92], [-8.18, 7.05, 42.92], [-6.19, 7.23, 41.68], [-4.15, 11.31, 41.68], [-4.98, 6.37, 41.56], [-5.36, 12.17, 41.56], [-5.17, 9.27, 41.01], [-7.77, 5.58, 41.01], [-4.93, 13.41, 40.94], [-6.38, 11.34, 40.94], [-5.41, 5.13, 40.94], [-3.96, 7.2, 40.94], [-8.02, 6.97, 39.26], [-6.57, 9.04, 39.27], [-2.33, 11.57, 39.26], [-3.77, 9.5, 39.27], [-2.57, 7.43, 39.2], [-5.17, 3.74, 39.2], [-2.76, 10.33, 38.65], [-7.59, 8.21, 38.65], [-1.55, 9.47, 38.52], [-8.8, 9.07, 38.52], [-5.17, 9.27, 37.28], [-7.77, 5.58, 37.29], [-4.26, 5.86, 37.28], [-6.08, 12.67, 37.28], [-7.07, 7.85, 37.29], [-3.27, 10.69, 37.29], [-4.08, 7.32, 37.28], [-6.26, 11.22, 37.29], [-4.77, 13.32, 37.29], [-5.57, 5.21, 37.28], [-8.8, 9.07, 36.05], [-1.55, 9.47, 36.05], [-7.58, 8.21, 35.92], [-2.76, 10.33, 35.92], [-2.57, 7.43, 35.37], [-5.17, 3.74, 35.37], [-2.33, 11.57, 35.31], [-3.77, 9.5, 35.3], [-8.02, 6.97, 35.31], [-6.57, 9.04, 35.3], [-5.47, 5.17, 33.71], [-3.97, 7.19, 33.64], [-4.97, 13.41, 33.58], [-6.39, 11.33, 33.61], [-5.16, 9.26, 33.59], [-7.79, 5.61, 33.53], [-5.37, 12.17, 32.99], [-5.01, 6.35, 33.04], [-4.14, 11.32, 32.89], [-6.2, 7.26, 32.87], [-2.55, 7.44, 31.74], [-5.18, 3.71, 31.57], [-6.92, 7.67, 31.63], [-3.41, 10.84, 31.69], [-4.56, 5.93, 31.7], [-5.87, 12.45, 31.59], [-6.66, 9.15, 31.55], [-3.6, 9.38, 31.74], [-2.13, 11.47, 31.66], [-8.24, 7.16, 31.71], [-6.29, 7.15, 30.37], [-4.08, 11.21, 30.41], [-5.04, 6.33, 30.35], [-5.3, 12.05, 30.26], [-5.0, 9.16, 29.95], [-2.59, 12.65, 29.27], [-4.96, 13.25, 29.58], [-6.28, 11.13, 29.6], [-5.29, 5.13, 29.59], [-3.96, 7.24, 29.93], [-2.96, 3.36, 50.53], [-1.47, 5.47, 50.53], [3.03, 7.81, 50.53], [1.54, 5.7, 50.53], [2.65, 3.74, 50.22], [0.04, 0.06, 50.22], [2.5, 6.61, 49.97], [-2.42, 4.56, 49.97], [3.78, 5.7, 49.83], [-3.7, 5.47, 49.83], [0.04, 5.59, 48.74], [-2.57, 1.9, 48.74], [0.92, 2.2, 48.52], [-0.84, 8.97, 48.52], [-1.88, 4.18, 48.6], [1.96, 6.99, 48.6], [1.12, 3.65, 48.52], [-1.04, 7.52, 48.52], [0.46, 9.64, 48.52], [-0.38, 1.53, 48.52], [-3.59, 5.39, 47.33], [3.67, 5.78, 47.33], [-2.36, 4.52, 47.21], [2.43, 6.65, 47.21], [2.64, 3.74, 46.6], [0.04, 0.06, 46.6], [2.88, 7.87, 46.59], [1.43, 5.82, 46.59], [-2.81, 3.29, 46.59], [-1.36, 5.35, 46.59], [-0.2, 1.44, 44.9], [1.24, 3.51, 44.9], [0.28, 9.72, 44.9], [-1.17, 7.65, 44.9], [0.04, 5.59, 44.84], [-2.57, 1.9, 44.84], [-0.15, 8.48, 44.29], [0.23, 2.68, 44.28], [1.06, 7.63, 44.16], [-0.98, 3.54, 44.16], [2.64, 3.74, 42.92], [0.04, 0.06, 42.92], [-1.66, 4.02, 42.92], [1.73, 7.15, 42.92], [0.74, 2.32, 42.92], [-0.67, 8.84, 42.92], [-1.48, 5.48, 42.92], [1.55, 5.69, 42.92], [3.04, 7.8, 42.92], [-2.97, 3.37, 42.92], [-0.98, 3.54, 41.68], [1.06, 7.63, 41.68], [0.23, 2.68, 41.56], [-0.15, 8.48, 41.56], [0.04, 5.59, 41.01], [-2.56, 1.9, 41.01], [0.28, 9.72, 40.94], [-1.17, 7.65, 40.94], [-0.2, 1.44, 40.94], [1.25, 3.51, 40.94], [-2.81, 3.29, 39.26], [-1.36, 5.36, 39.27], [2.88, 7.88, 39.26], [1.44, 5.81, 39.27], [2.64, 3.74, 39.2], [0.04, 0.06, 39.2], [2.45, 6.64, 38.65], [-2.38, 4.53, 38.65], [3.66, 5.78, 38.52], [-3.59, 5.38, 38.52], [0.04, 5.59, 37.28], [-2.57, 1.9, 37.29], [0.95, 2.18, 37.28], [-0.87, 8.99, 37.28], [-1.86, 4.16, 37.29], [1.93, 7.0, 37.29], [1.13, 3.63, 37.28], [-1.05, 7.53, 37.29], [0.44, 9.64, 37.29], [-0.36, 1.53, 37.28], [-3.59, 5.38, 36.05], [3.66, 5.79, 36.05], [-2.37, 4.53, 35.92], [2.45, 6.64, 35.92], [2.64, 3.74, 35.37], [0.04, 0.06, 35.37], [2.88, 7.88, 35.31], [1.44, 5.81, 35.3], [-2.81, 3.29, 35.31], [-1.36, 5.36, 35.3], [-0.17, 1.46, 33.61], [1.27, 3.52, 33.61], [0.33, 9.72, 33.64], [-1.13, 7.66, 33.68], [0.04, 5.59, 33.61], [-2.54, 1.88, 33.54], [-0.12, 8.49, 33.03], [0.24, 2.68, 32.99], [1.08, 7.61, 32.88], [-0.99, 3.55, 32.88], [-7.76, 11.09, 31.7], [-10.37, 7.41, 31.43], [-1.7, 4.03, 31.68], [1.81, 7.19, 31.64], [0.73, 2.38, 31.6], [-0.64, 8.83, 31.69], [-1.51, 5.49, 31.73], [1.61, 5.71, 31.62], [3.11, 7.77, 31.69], [-2.98, 3.39, 31.61], [-1.01, 3.67, 30.41], [1.15, 7.66, 30.38], [0.2, 2.81, 30.27], [-0.16, 8.47, 30.3], [0.02, 5.71, 30.03], [-2.58, 2.25, 29.39], [0.22, 9.69, 29.67], [-1.19, 7.55, 29.83], [-0.14, 1.65, 29.54], [1.22, 3.73, 29.66]], "largest_force_eV_per_A": 0.061}, "notes_on_the_results": {"warnings": ["Sr₃BiN's bare levels, and so the dipole, are those of its partly filled plane, and may be far from a real surface's. So may the line-up, where the crystals hardly bond.", "The joined cell has rearranged, moving an atom of Sr in Sr₃BiN by 3.7 Å, and another search could end elsewhere.", "The comparison with measurements had no search of the whole zone, and took every spin–orbit shift from r²SCAN, so it doesn't test how the edges of Sr₃BiN are found here."]}, "run_times": ["structure search with the learned potential PET-MAD and D3 (330 atoms): 2,459 s on 16 vCPUs (AMD EPYC).", "r²SCAN+rVV10 potentials and edges of a bulk crystal in our DFT code, 2 runs (5 to 30 atoms): 5 to 10 s each on 16 vCPUs (AMD EPYC, Intel Xeon).", "HSE06 band edges of a bulk crystal in our DFT code (5 atoms): 6 s on 16 vCPUs (AMD EPYC).", "HSE06 band edges of a bulk crystal in our DFT code (30 atoms): 8 s on 60 vCPUs (AMD EPYC).", "r²SCAN+rVV10 relaxation of a slab in our DFT code, 3 runs (90 to 330 atoms): 57 to 2,027 s each on 16 vCPUs (AMD EPYC, Intel Xeon).", "r²SCAN+rVV10 single point of a slab in our DFT code (330 atoms): 566 s on 60 vCPUs (Intel Xeon).", "r²SCAN+rVV10 single point of a slab in our DFT code, 2 runs (90 to 240 atoms): 44 to 124 s each on 16 vCPUs (AMD EPYC).", "HSE06 band edges of Sr₃BiN, at listed points and over the zone, in our DFT code (5 atoms): 8 s on 16 vCPUs (AMD EPYC).", "HSE06 band edges of Sr₃BiN over the zone, without and with spin–orbit coupling, each started from r²SCAN, in our DFT code (5 atoms): 65 s on 16 vCPUs (Intel Xeon).", "HSE06 band edges of YBO₃, at listed points and over the zone, in our DFT code (30 atoms): 26 s on 16 vCPUs (AMD EPYC)."]}